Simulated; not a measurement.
{"material": "ZrO2 with Si on 12.5% of the cation sites, as a (111) film at +2% biaxial strain", "wanted": "its polar phase's reversal", "method": "Plane-wave PAW r²SCAN+rVV10 relaxations, in a cell of 96 sites, from starts that the learned potential PET-MAD proposed.", "no_result": "No stress-free polar phase was found for this composition, so there was no plane from which to strain a film.", "run_times": ["one phase's search with PET-MAD, and its r²SCAN+rVV10 relaxations, 5 runs (96 atoms): 270 to 745 s each on 4 vCPUs (AMD EPYC).", "one phase's search with PET-MAD, and its r²SCAN+rVV10 relaxations, 5 runs (96 atoms): 323 to 881 s each on 8 vCPUs (AMD EPYC)."]}